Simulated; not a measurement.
{"formula": "RbSnH3", "space_group": "Pnma", "property": "band gap", "method": {"name": "HSE06, without phonons or spin–orbit coupling, but for the values that name the coupling", "program": "dft", "known_error": "In our tests on 150 semiconductors to which it gave 1 to 4 eV, HSE06 missed the measured gap by 0.3 eV on average, and was up to about 1 eV too narrow in ionic ones."}, "notes": ["The change that spin–orbit coupling makes to the gap is from HSE06 made self-consistent with it."], "values": {"band_gap_eV": 3.14, "gap_type": "direct", "valence_top_at": "Γ", "conduction_bottom_at": "Γ", "least_direct_gap_eV": 3.14, "band_gap_with_spin_orbit_eV": 3.13, "least_direct_gap_with_spin_orbit_eV": 3.13}, "structure": {"cell": {"a": 9.545, "b": 5.834, "c": 7.554}, "sites": [["Rb", "4c", 0.1819, 0.25, 0.1441], ["Sn", "4c", 0.0497, 0.25, 0.6451], ["H", "4c", 0.3662, 0.25, 0.8019], ["H", "8d", 0.0824, 0.0291, 0.8077]], "relaxed_in": "r²SCAN", "starting_structure": "a guess, made by putting other elements into a known structure and scaling its cell"}, "ground_state": {"method": "r²SCAN", "program": "dft", "energy_above_hull_meV_per_atom": 23, "band_gap_eV": 2.77, "band_gap_with_spin_orbit_eV": 2.75, "magnetic_order": "none"}, "run_times": {"this_property": ["HSE06 single point with band energies (20 atoms, 24 k-points, bands at 2 k-points): 24 s on 16 vCPUs (Intel Xeon).", "HSE06 single point (20 atoms, 12 k-points): 5 s on 16 vCPUs (AMD EPYC).", "HSE06+SOC single point (20 atoms, 12 k-points): 57 s on 16 vCPUs (Intel Xeon).", "Together these used 23 vCPU-minutes."]}}